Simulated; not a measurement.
{"formula": "SrCaZnSi3", "space_group": "Fmmm", "property": "plasma frequency and Fermi velocity", "method": {"name": "r²SCAN", "program": "The DFT code and BoltzTraP2 26.3.1", "known_error": "In our tests on 28 metals, its plasma frequencies missed the measured ones by 13% in the median and were mostly too high, most of all in the magnets Fe and FeSn, at 1.7 and 2.6 times the measured."}, "notes": ["BoltzTraP2 interpolated the bands from 381 irreducible k-points. The sums over the Fermi surface are at 300 K, without spin–orbit coupling. The plasma frequency is Drude's, unscreened. All electrons are taken to have one mean free path λ, which isn't calculated. Correlations that make electrons heavier are left out."], "values": {"plasma_frequency_eV": 3.38, "rms_fermi_velocity_1e5_m_per_s": 5.1, "resistivity_times_mean_free_path_1e-16_ohm_m2": 23.3, "lowest_plasma_frequency_eV": 2.25, "highest_plasma_frequency_eV": 3.87, "resistivity_times_mean_free_path_along_best_axis_1e-16_ohm_m2": 18.8, "resistivity_times_mean_free_path_along_worst_axis_1e-16_ohm_m2": 43.5}, "structure": {"cell": {"a": 8.189, "b": 9.114, "c": 14.128}, "sites": [["Sr", "8h", 0, 0.2459, 0], ["Ca", "8f", 0.25, 0.25, 0.25], ["Zn", "8i", 0, 0, 0.3328], ["Si", "8i", 0, 0, 0.1672], ["Si", "16n", 0.2498, 0, 0.4158]], "relaxed_in": "r²SCAN", "starting_structure": "a guess, made by putting other elements into another crystal's structure, and relaxing or resizing it with learned potentials"}, "ground_state": {"method": "r²SCAN", "program": "dft", "energy_above_hull_meV_per_atom": 6, "magnetic_order": "none"}, "notes_on_the_results": {"notes": ["The plasma frequency is 3.87 eV along a, 3.77 along c and 2.25 along b, with a root mean square of 3.38. On their own k-mesh, these sums have 0.37 states per eV and atom at the Fermi level.", "The resistivity times λ is 18.8 × 10⁻¹⁶ Ω m² along a, 19.0 along c and 43.5 along b, with a harmonic mean of 23.3."]}, "run_times": {"this_property": ["r²SCAN single point with band energies, 5 runs (12 atoms, 189 k-points): from 14 s (bands at 62 k-points) to 33 s (bands at 381 k-points) on 16 vCPUs, summing to 1.8 min.", "BoltzTraP2, band interpolation and Boltzmann transport, 3 runs (12 atoms, 5 bands): from 4 s (62 irreducible k-points) to 5 s (381 irreducible k-points) on 4 vCPUs (AMD EPYC), summing to 13 s.", "Together these used 30 vCPU-minutes."]}}